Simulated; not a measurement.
{"formula": "NaAc2NbO6", "space_group": "P2_1/c", "property": "Bader charges", "method": {"name": "r²SCAN, with Bader's analysis of the density", "program": "our DFT code", "known_error": "In our tests on over 100 crystals, our DFT code's and VASP's mean charges of an element differed by 0.01 e in the median, and by about 0.3 e at most, in perchlorates, where our DFT code's match a calculation with all the electrons."}, "notes": ["A Bader charge is not an oxidation state: in a salt it's usually smaller, and in an alloy it also counts how the atoms share the space.", "Our own script averages the atoms' charges, and gives any maximum of the density on a bond between two like atoms of a non-metal or metalloid to those atoms.", "The values leave out spin–orbit coupling.", "The remaining notes are on the crystal's structure and ground state.", "In a wide-gap oxide of Ti, V, Nb, Ta, Mo or W, the gap in r²SCAN is typically 0 to 15% below the measured edge of absorption, by our tests."], "values": {"mean_charges_e": {"Na": 0.86, "Ac": 2.29, "Nb": 2.82, "O": -1.38}, "mean_basin_volumes_Å3": {"Na": 7.4, "Ac": 21.4, "Nb": 8.7, "O": 14.4}}, "structure": {"cell": {"a": 5.828, "b": 6.034, "c": 10.093, "beta": 124.96}, "sites": [["Na", "2a", 0, 0, 0], ["Ac", "4e", 0.2369, 0.0527, 0.7478], ["Nb", "2d", 0.5, 0, 0.5], ["O", "4e", 0.1761, 0.18, 0.4549], ["O", "4e", 0.2672, 0.7253, 0.4437], ["O", "4e", 0.3671, 0.0379, 0.2702]], "relaxed_in": "r²SCAN", "starting_structure": "a guess, made by putting other elements into another crystal's structure, and relaxing or resizing it with learned potentials"}, "ground_state": {"method": "r²SCAN", "program": "our DFT code", "energy_above_hull_meV_per_atom": 0, "magnetic_order": "none"}, "run_times": {"this_property": ["Our DFT code, r²SCAN single point with Bader charges (20 atoms, 140 k-points): 12 s on 16 vCPUs (AMD EPYC)."]}}